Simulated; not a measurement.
{"subject": "Segregation of Zn to the (11-21)[1-100] symmetric tilt boundary of Ru (hcp)", "series": ["Guests at the (11-21)[1-100] symmetric tilt boundary of Ru (hcp), in which the guest changes", "Zn at the grain boundaries of Ru (hcp), in which the boundary changes", "Zn at the (11-21)[1-100] symmetric tilt boundary of hcp metals, in which the host changes"], "method": "Plane-wave PAW r²SCAN, at a cutoff of 450 eV, with no spin–orbit coupling, zero-point energy or entropy. The periodic cell has 160 sites and one guest for every 0.84 nm² of the boundary, 9.4 Å from its images. Its size is fixed, and its second boundary, whose atoms are held, is 12.9 Å away. The learned potential PET-MAD proposed forms at the boundary from 21 starts. r²SCAN relaxed 6 of those forms, mostly the likeliest to be lowest. The perfect crystal, in a cell of 96 sites, was searched likewise. The starts had the guest both on sites and in holes, and an atom that it replaces goes to the perfect crystal. A guest beside a vacancy wasn't tried, and a large one may lie lower there. Relaxations ran to 0.015 eV/Å, looser than the program's default, on 5 k-points with a Gaussian smearing of 0.25 eV. Each energy is a single point on 29 k-points, at a smearing of 0.15 eV, with a search for lower electronic states, extrapolated to no smearing. In those the program solves a few k-points and interpolates to the rest, which isn't its default, and the search's trials take a coarser mesh. The other cells' meshes are about as dense. The other methods are such single points on r²SCAN's lowest structures, scaled to their own volume of Ru: PBEsol (360 eV, lengths × 0.9954) and RPBE (360 eV, lengths × 1.0116). Neighbours are an element's atoms up to 1.25 times as far as its nearest. A segregation energy is a form's energy less that of the guest's lowest form in the perfect crystal, so a negative one means that the boundary binds it. Whether the guest would dissolve or precipitate isn't tested.", "known_errors": "In our tests on 14 cases in metals, twice the area moved the lowest segregation energy by 0.04 eV on average (6% of the mean size, and at most 0.20 eV), and the change in the work of separation by 0.05 eV on average (5% of the mean size, and at most 0.39 eV). Harder searches on other potentials found a form over 0.05 eV lower, in the bulk or at the boundary, in none of 40 random cases, and on the faces in 1 of 40.", "lab_check": "This sort missed its lab check, of segregation energies in metals. Differences between guests' enthalpies in one metal were off by 0.43 eV, or 139% of their measured size. The median of three of our higher-energy boundaries stood for a polycrystal. Ours is the lowest site's energy at 0 K, while a measurement is made hot, and averages over many sites.", "clean_boundary": {"method": "r²SCAN", "crystal": "hcp", "disorientation_deg": 35.21, "energy_J_m2": 0.995, "excess_volume_A": 0.05, "work_of_separation_J_m2": 6.13, "roomiest_hole_radius_A": 1.89, "roomiest_hole_radius_in_the_bulk_A": 1.89, "repeat_in_coincidence_cells": 1, "found_by": "A search of 2,897 trials on interatomic potentials, ranked by the learned PET-MAD, varied the grains' slide, the boundary's number of atoms and its repeat, at the crystal's composition. r²SCAN relaxed the lowest candidates, and this is the lowest of those that ended soundly, or the simplest that ties with it."}, "in_the_perfect_crystal": [{"form": "in place of Ru", "r²SCAN": {"site_without_the_guest": {"neighbours": "12 Ru at a mean 2.67 Å", "Voronoi_volume_A3": 13.5}, "guest_to_neighbours_A": {"Ru": [2.67, 2.67, 2.67, 2.67, 2.67, 2.67, 2.72, 2.72, 2.72, 2.72, 2.72, 2.72]}, "guest_Voronoi_volume_A3": 13.8, "largest_move_of_the_host_A": 0.03, "guest_Bader_charge_e": 0.32}}], "at_the_boundary": [{"form": "in place of Ru, 0.7 Å from the plane", "such_places_per_nm2": 9.55, "r²SCAN": {"site_without_the_guest": {"neighbours": "12 Ru at a mean 2.71 Å", "Voronoi_volume_A3": 13.7}, "guest_to_neighbours_A": {"Ru": [2.54, 2.56, 2.58, 2.63, 2.68, 2.69, 2.7, 2.7, 2.72, 2.84, 2.94, 3.07]}, "guest_Voronoi_volume_A3": 13.9, "largest_move_of_the_host_A": 0.08, "guest_Bader_charge_e": 0.3}}, {"form": "in place of Ru, 1.3 Å from the plane (the roomiest site)", "such_places_per_nm2": 9.55, "r²SCAN": {"site_without_the_guest": {"neighbours": "12 Ru at a mean 2.70 Å", "Voronoi_volume_A3": 13.7}, "guest_to_neighbours_A": {"Ru": [2.56, 2.57, 2.59, 2.65, 2.67, 2.67, 2.69, 2.71, 2.73, 2.75, 2.95, 3.16]}, "guest_Voronoi_volume_A3": 14.0, "largest_move_of_the_host_A": 0.13, "guest_Bader_charge_e": 0.31}}, {"form": "in place of Ru, on the plane", "such_places_per_nm2": 4.77, "r²SCAN": {"site_without_the_guest": {"neighbours": "12 Ru at a mean 2.70 Å", "Voronoi_volume_A3": 13.7}, "guest_to_neighbours_A": {"Ru": [2.56, 2.56, 2.6, 2.6, 2.64, 2.64, 2.74, 2.74, 2.8, 2.8, 2.92, 2.93]}, "guest_Voronoi_volume_A3": 13.9, "largest_move_of_the_host_A": 0.07, "guest_Bader_charge_e": 0.29}}, {"form": "in place of Ru, 1.9 Å from the plane", "such_places_per_nm2": 9.55, "r²SCAN": {"site_without_the_guest": {"neighbours": "12 Ru at a mean 2.68 Å", "Voronoi_volume_A3": 13.6}, "guest_to_neighbours_A": {"Ru": [2.58, 2.63, 2.63, 2.66, 2.67, 2.68, 2.69, 2.71, 2.72, 2.75, 2.89, 2.9]}, "guest_Voronoi_volume_A3": 13.9, "largest_move_of_the_host_A": 0.2, "guest_Bader_charge_e": 0.31}}, {"form": "in place of Ru, 2.6 Å from the plane (the tightest site)", "such_places_per_nm2": 9.55, "r²SCAN": {"site_without_the_guest": {"neighbours": "12 Ru at a mean 2.67 Å", "Voronoi_volume_A3": 13.4}, "guest_to_neighbours_A": {"Ru": [2.64, 2.66, 2.66, 2.66, 2.67, 2.68, 2.69, 2.7, 2.72, 2.74, 2.74, 2.76]}, "guest_Voronoi_volume_A3": 13.8, "largest_move_of_the_host_A": 0.09, "guest_Bader_charge_e": 0.32}}, {"form": "in place of Ru, 3.2 Å from the plane", "such_places_per_nm2": 9.55, "r²SCAN": {"site_without_the_guest": {"neighbours": "12 Ru at a mean 2.67 Å", "Voronoi_volume_A3": 13.4}, "guest_to_neighbours_A": {"Ru": [2.63, 2.63, 2.64, 2.65, 2.68, 2.7, 2.7, 2.71, 2.71, 2.73, 2.73, 2.77]}, "guest_Voronoi_volume_A3": 13.7, "largest_move_of_the_host_A": 0.11, "guest_Bader_charge_e": 0.32}}], "cohesion": {"method": "The cell is parted at the weakest cut that was found for the clean boundary (others may be as weak) by 13 Å of vacuum, with a dipole correction, and relaxed. The change in the work of separation is the guest's energy on the faces less that in its lowest form at the boundary (Rice and Wang's measure), so a positive one strengthens it and a negative one embrittles it. This is ideal brittle parting, with no plasticity, and it matters only as far as the guest gathers there. r²SCAN relaxed 3 of the potential's forms on the faces.", "lab_check": "This sort passed its lab check, of the sign of a guest's effect on cohesion in metals. Most of those measurements are loose, and the size of the change is unchecked.", "doubts": ["Some of these results are doubtful; see the notes after them."], "with_the_guest_in_its_lowest_form_on_or_just_under_either_face": {"form": "added, 0.7 Å beyond the outermost plane of a face", "r²SCAN": {"guest_to_neighbours_A": {"Ru": [2.62, 2.63, 2.65, 2.66, 2.66, 2.69]}, "largest_move_of_the_host_A": 0.06, "guest_Bader_charge_e": 0.17, "change_in_work_function_eV": 0.09, "segregation_energy_eV": -1.84}, "change_in_work_of_separation_eV_per_guest": {"r²SCAN": -1.23, "PBEsol": -1.37, "RPBE": -1.24}, "at_this_coverage": {"r²SCAN": {"J_m2": -0.24, "percent_of_the_clean_work": -3.8}}, "agreement": "The methods agree on the sign. In r²SCAN, PBEsol and RPBE it lowers the work of separation of the boundary. They span 0.14 eV, or 10% of the largest."}, "with_the_guest_left_where_that_cut_finds_it": {"form": "in place of Ru, in the outermost plane of a face", "r²SCAN": {"site_without_the_guest": {"neighbours": "6 Ru at a mean 2.59 Å"}, "guest_to_neighbours_A": {"Ru": [2.6, 2.63, 2.63, 2.65, 2.66, 2.7]}, "largest_move_of_the_host_A": 0.06, "guest_Bader_charge_e": 0.2, "change_in_work_function_eV": 0.05, "segregation_energy_eV": -1.83}, "change_in_work_of_separation_eV_per_guest": {"r²SCAN": -1.23, "PBEsol": -1.37, "RPBE": -1.24}, "at_this_coverage": {"r²SCAN": {"J_m2": -0.24, "percent_of_the_clean_work": -3.8}}, "agreement": "The methods agree on the sign. In r²SCAN, PBEsol and RPBE it lowers the work of this parting, which isn't the easiest. They span 0.14 eV, or 10% of the largest."}, "notes_on_the_results": {"doubts": ["In r²SCAN, on the faces, the cell without the guest is magnetic, which may be an artefact."]}}, "structure": {"about": "The lowest form at the boundary, relaxed in r²SCAN, in Å, from the guest outwards. The boundary is normal to z.", "cell": [[9.367, 0.0, 0.0], [-4.684, 8.943, 0.0], [0.0, 0.0, 25.881]], "atoms": "Zn 0.00 0.00 0.00; Ru -2.15 0.00 1.35; Ru 1.41 2.03 -0.67; Ru 1.27 -2.15 0.65; Ru 2.25 -0.44 -1.28; Ru -0.96 1.62 -1.91; Ru 0.25 -0.41 2.65; Ru -0.94 -2.46 -0.60; Ru -1.11 2.36 0.70; Ru -0.13 -0.84 -2.58; Ru -2.48 -0.47 -1.30; Ru 2.58 0.00 1.42; Ru 1.11 2.04 2.00; Ru -1.24 -2.41 2.04; Ru 1.42 1.18 -3.20; Ru 1.40 -2.86 -1.93; Ru -1.25 1.63 3.28; Ru -3.27 2.00 -0.66; Ru -3.43 -2.15 0.66; Ru -0.11 4.01 -1.24; Ru 1.10 -2.84 3.29; Ru 3.73 1.62 -1.92; Ru -2.06 -0.81 3.93; Ru 3.73 -2.46 -0.63; Ru -3.58 2.04 2.01; Ru 4.61 0.00 -0.03; Ru 2.20 -1.25 -3.85; Ru -0.92 0.78 -4.50; Ru 3.43 -2.43 2.04; Ru -0.92 -3.29 -3.20; Ru 0.21 -4.47 1.41; Ru -3.26 1.19 -3.21; Ru -2.48 -1.25 -3.86; Ru 2.62 -0.81 3.94; Ru 1.07 1.22 4.57; Ru 2.21 3.63 -2.56; Ru -0.14 3.22 -3.85; Ru 3.43 1.64 3.30; Ru -2.42 4.47 -0.04; Ru -2.48 3.64 -2.57; Ru -4.43 -0.41 2.61; Ru -2.10 4.05 2.63; Ru 4.56 -0.83 -2.54; Ru 0.29 -1.23 5.21; Ru 0.28 3.66 3.93; Ru -0.14 -1.66 -5.13; Ru -1.28 -3.26 4.57; Ru 3.76 0.78 -4.50; Ru 3.76 -3.29 -3.19; Ru -3.62 1.20 4.56; Ru 1.42 0.37 -5.79; Ru 1.42 -3.70 -4.51; Ru -1.28 0.79 5.87; Ru 2.21 2.81 -5.15; Ru -5.80 2.34 0.71; Ru -2.48 2.81 -5.15; Ru -4.78 4.03 -1.25; Ru -2.06 3.23 5.22; Ru 3.40 -3.27 4.58; Ru -3.27 0.37 -5.79; Ru 2.63 3.24 5.22; Ru 4.91 -4.45 1.41; Ru 3.41 0.79 5.88; Ru -0.13 2.41 -6.42; Ru -4.40 3.66 3.93; Ru -4.82 3.22 -3.85; Ru 6.08 -2.88 -1.94; Ru 1.07 -3.68 5.87; Ru -2.06 -1.65 6.51; Ru 4.55 -1.66 -5.15; Ru 2.21 -2.06 -6.42; Ru 0.28 2.83 6.52; Ru -0.92 -0.04 -7.06; Ru -0.92 -4.09 -5.78; Ru -2.48 -2.07 -6.42; Ru 2.62 -1.65 6.52; Ru 5.78 -2.84 3.29; Ru 1.07 0.38 7.15; Ru 4.97 -1.23 5.22; Ru 3.76 -0.03 -7.07; Ru 3.76 -4.10 -5.78; Ru -3.61 0.39 7.15; Ru 0.28 -2.05 7.79; Ru -0.14 -2.47 -7.72; Ru 6.96 -4.47 -0.04; Ru 2.21 2.00 -7.72; Ru -6.78 4.06 2.64; Ru -1.27 -4.09 7.16; Ru -2.48 2.00 -7.72; Ru -4.40 2.83 6.52; Ru -4.82 2.41 -6.42; Ru -2.06 2.42 7.79; Ru 6.10 -3.70 -4.50; Ru 1.42 4.44 -7.07; Ru 1.43 -0.44 -8.37; Ru -1.28 -0.02 8.43; Ru 2.62 2.42 7.79; Ru 3.41 -4.09 7.15; Ru -3.26 4.44 -7.07; Ru -3.25 -0.44 -8.37; Ru 5.75 -3.68 5.87; Ru 3.40 -0.02 8.44; Ru -0.13 1.58 -9.01; Ru 4.55 -2.47 -7.71; Ru 0.28 2.01 9.09; Ru -0.91 4.03 -8.37; Ru 4.96 -2.05 7.79; Ru 1.06 4.45 8.44; Ru -2.06 -2.46 9.08; Ru 2.21 -2.89 -9.01; Ru -0.94 -0.87 -9.65; Ru 2.62 -2.46 9.08; Ru -2.47 -2.89 -9.00; Ru 1.06 -0.43 9.74; Ru -3.62 4.45 8.44; Ru -4.40 2.01 9.09; Ru -4.81 1.58 -9.01; Ru 3.74 -0.87 -9.65; Ru 1.40 3.61 -9.65; Ru -3.63 -0.44 9.74; Ru -1.28 4.04 9.74; Ru 2.25 1.19 -10.31; Ru -2.43 1.19 -10.31; Ru -2.07 1.58 10.38; Ru 0.28 -2.89 10.38; Ru -3.29 3.61 -9.65; Ru 2.62 1.58 10.38; Ru -0.09 -3.29 -10.31; Ru -5.60 4.03 -8.37; Ru 1.40 -1.27 -10.92; Ru -1.25 -0.86 11.02; Ru -0.94 3.20 -10.92; Ru -3.28 -1.27 -10.92; Ru -0.06 0.76 -11.53; Ru 3.43 -0.86 11.02; Ru 1.09 3.61 11.02; Ru 0.24 1.19 11.68; Ru 4.59 -3.29 -10.31; Ru 4.96 -2.89 10.38; Ru -5.97 4.04 9.74; Ru -3.59 3.61 11.02; Ru -2.11 -3.29 11.68; Ru 2.28 -3.72 -11.53; Ru -2.41 -3.72 -11.53; Ru 1.09 -1.27 12.29; Ru -1.10 -1.57 -12.26; Ru 2.58 -3.29 11.68; Ru -4.75 0.76 -11.53; Ru -4.45 1.19 11.68; Ru 1.24 2.90 -12.26; Ru -5.62 3.20 -10.92; Ru -1.26 3.20 12.29; Ru -3.60 -1.27 12.29; Ru 3.59 -1.57 -12.26; Ru -3.44 2.90 -12.26; Ru -2.13 0.76 12.90; Ru 2.55 0.76 12.90; Ru 0.21 -3.72 12.90; Ru -5.94 3.20 12.29; Ru 4.89 -3.72 12.90"}, "run_times": ["relaxations with the learned potential PET-MAD, which propose the guest's sites, 3 runs (96 to 160 atoms): 125 to 167 s each on 16 vCPUs (AMD EPYC).", "r²SCAN relaxation, 3 runs (96 to 97 atoms): 79 to 293 s each on 8 vCPUs (AMD EPYC).", "r²SCAN single point, with a search for lower electronic states, in the DFT code, 2 runs (96 atoms): 659 to 870 s each on 8 vCPUs (AMD EPYC).", "PBEsol stresses of the perfect crystal, for its lattice, in the DFT code (2 atoms): 13 s on 16 vCPUs (AMD EPYC).", "PBEsol single point, with a search for lower electronic states, in the DFT code, 2 runs (96 atoms): 295 to 427 s each on 8 vCPUs (AMD EPYC).", "RPBE stresses of the perfect crystal, for its lattice, in the DFT code (2 atoms): 13 s on 16 vCPUs (AMD EPYC).", "RPBE single point, with a search for lower electronic states, in the DFT code, 2 runs (96 atoms): 255 to 439 s each on 8 vCPUs (AMD EPYC).", "r²SCAN relaxation, 12 runs (160 to 161 atoms): 11 to 108 s each on one H200.", "r²SCAN relaxation, 4 runs (160 atoms): 14 to 59 s each on one H100.", "r²SCAN single point, with a search for lower electronic states, in the DFT code, 12 runs (160 to 161 atoms): 55 to 260 s each on one H200.", "r²SCAN single point, with a search for lower electronic states, in the DFT code (160 atoms): 63 s on one H100.", "PBEsol single point, with a search for lower electronic states, in the DFT code, 5 runs (160 to 161 atoms): 25 to 104 s each on one H200.", "RPBE single point, with a search for lower electronic states, in the DFT code, 4 runs (160 to 161 atoms): 38 to 55 s each on one H200.", "RPBE single point, with a search for lower electronic states, in the DFT code (160 atoms): 30 s on one H100.", "r²SCAN relaxation, in which at least one calculation stopped for want of memory, 2 runs: 2,541 to 3,984 s each on 16 vCPUs (AMD EPYC)."]}